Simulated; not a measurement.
{"material": "amorphous Si₅₈Y₂₉Ta₁₃ oxynitride with 12% N", "family": "silicate, aluminate and oxynitride glasses", "design": {"Al": 0, "Mg": 0, "Sr": 0, "La": 0, "Y": 29, "Sc": 0, "Ta": 13, "Ti": 0, "nitrogen": 12}, "nominal_atomic_percent": {"Si": 20.63, "Y": 10.31, "Ta": 4.62, "O": 56.7, "N": 7.73}, "method": "One small cell of this glass, which a learned potential quenched from the melt. r²SCAN in the DFT code relaxed the atoms without spin, in a cell whose volume the potential had set, and HSE06 was run on the result. A gap lies between a cell's highest filled and lowest empty levels at Γ, so tail and defect states count. The formation energy is from the elements' crystals and O₂ and N₂ molecules, with no correction. The quench is many orders of magnitude faster than any real melt's, and the glass has no hydrogen or pores, so a deposited film may be denser or lighter. This composition may crystallise, unmix or lose nitrogen when it is really melted.", "check_against_measurements": "None of these values has been checked against measurements.", "atoms_in_the_cell": {"N": 6, "O": 46, "Si": 17, "Ta": 3, "Y": 9}, "shows_crystalline_order": false, "formation_energy_ev_per_atom": -2.942, "r2scan_gap_ev": 3.399, "hse06_gap_ev": 4.438, "relaxation": {"converged": true, "steps": 7, "energy_change_ev": -0.159, "largest_force_left_ev_per_angstrom": 0.048}, "structure_from_the_learned_potential": {"cubic_cell_side_angstrom": 10.378, "positions_angstrom": {"N": [[8.275, 4.67, 1.505], [3.889, 9.397, 8.926], [3.02, 4.759, 0.11], [0.991, 2.289, 4.554], [0.709, 6.006, 5.374], [6.035, 0.094, 9.813]], "O": [[5.136, 3.454, 1.366], [0.813, 5.331, 1.66], [3.092, 2.448, 6.461], [7.267, 5.216, 8.855], [4.825, 4.368, 6.522], [9.326, 6.961, 3.23], [8.404, 6.074, 5.594], [3.974, 5.731, 2.38], [2.698, 9.494, 0.709], [4.494, 0.6, 1.867], [1.897, 5.053, 8.107], [4.523, 2.947, 4.266], [8.069, 10.179, 1.367], [6.494, 6.245, 2.872], [1.01, 8.114, 6.807], [8.476, 0.679, 6.173], [9.801, 3.743, 7.572], [7.283, 8.487, 5.172], [7.867, 7.22, 1.017], [3.206, 6.734, 6.474], [2.315, 7.967, 4.285], [0.184, 8.253, 1.122], [6.155, 6.646, 6.96], [4.957, 8.244, 2.898], [4.477, 5.889, 8.502], [9.917, 2.535, 2.244], [2.334, 7.225, 9.523], [8.87, 0.105, 9.312], [2.086, 3.084, 2.077], [5.751, 1.807, 6.259], [1.072, 9.609, 9.181], [3.195, 1.844, 9.616], [0.92, 1.204, 6.877], [6.162, 7.803, 9.238], [7.738, 2.763, 3.661], [6.003, 9.521, 7.211], [1.241, 0.594, 2.407], [2.899, 0.3, 4.973], [7.697, 2.14, 0.103], [9.819, 5.982, 9.756], [6.4, 0.161, 3.966], [5.704, 5.754, 0.422], [0.652, 3.324, 10.218], [9.515, 4.426, 3.988], [8.616, 7.857, 7.411], [4.973, 6.307, 4.803]], "Si": [[4.635, 5.981, 6.331], [2.442, 8.828, 9.573], [2.929, 5.775, 9.104], [7.62, 0.541, 10.311], [7.585, 7.33, 6.281], [4.575, 2.913, 5.845], [8.775, 3.608, 2.754], [1.605, 4.118, 0.915], [7.077, 5.848, 1.4], [4.416, 4.817, 1.093], [9.696, 5.988, 4.484], [1.831, 7.264, 5.634], [5.551, 9.22, 8.748], [1.027, 2.133, 2.898], [4.937, 6.675, 3.264], [2.004, 1.448, 5.601], [6.072, 6.253, 8.814]], "Ta": [[9.826, 6.59, 1.184], [6.712, 0.192, 5.807], [4.124, 0.475, 0.017]], "Y": [[0.013, 10.284, 0.706], [3.017, 9.58, 3.118], [9.487, 2.695, 5.687], [8.758, 3.818, 9.639], [5.794, 2.111, 2.846], [10.021, 9.703, 7.515], [10.252, 6.074, 7.558], [7.236, 8.685, 2.841], [1.704, 2.86, 8.324]]}}, "structure_relaxed_by_dft": {"cubic_cell_side_angstrom": 10.378, "positions_angstrom": {"N": [[8.31, 4.699, 1.489], [3.887, 9.449, 8.903], [3.026, 4.75, 0.116], [0.982, 2.289, 4.556], [0.679, 6.02, 5.394], [6.044, 0.123, 9.823]], "O": [[5.167, 3.454, 1.341], [0.817, 5.314, 1.669], [3.094, 2.432, 6.451], [7.273, 5.242, 8.842], [4.827, 4.353, 6.507], [9.308, 6.978, 3.243], [8.389, 6.077, 5.614], [3.996, 5.719, 2.375], [2.714, 9.507, 0.693], [4.414, 0.632, 1.902], [1.882, 5.071, 8.121], [4.487, 2.975, 4.241], [8.093, 10.15, 1.365], [6.509, 6.246, 2.854], [1.048, 8.126, 6.803], [8.473, 0.69, 6.149], [9.824, 3.723, 7.57], [7.286, 8.493, 5.187], [7.886, 7.231, 1.003], [3.214, 6.691, 6.461], [2.307, 7.939, 4.276], [0.235, 8.205, 1.174], [6.131, 6.656, 6.979], [4.971, 8.237, 2.91], [4.468, 5.869, 8.525], [9.924, 2.579, 2.241], [2.357, 7.232, 9.533], [8.892, 0.14, 9.323], [2.088, 3.059, 2.062], [5.746, 1.793, 6.204], [1.057, 9.564, 9.19], [3.136, 1.84, 9.66], [0.92, 1.2, 6.875], [6.142, 7.822, 9.251], [7.734, 2.759, 3.634], [6.04, 9.512, 7.222], [1.205, 0.589, 2.422], [2.866, 0.288, 4.947], [7.723, 2.141, 0.17], [9.832, 5.989, 9.777], [6.439, 0.154, 3.957], [5.715, 5.763, 0.404], [0.644, 3.359, 10.197], [9.478, 4.438, 3.998], [8.609, 7.86, 7.414], [4.997, 6.28, 4.786]], "Si": [[4.653, 5.967, 6.32], [2.47, 8.839, 9.554], [2.918, 5.772, 9.124], [7.635, 0.55, 10.329], [7.572, 7.332, 6.294], [4.556, 2.907, 5.811], [8.763, 3.622, 2.744], [1.607, 4.1, 0.917], [7.094, 5.861, 1.386], [4.427, 4.81, 1.088], [9.677, 6.003, 4.489], [1.842, 7.242, 5.636], [5.548, 9.253, 8.752], [1.012, 2.135, 2.893], [4.952, 6.661, 3.261], [1.997, 1.439, 5.598], [6.052, 6.256, 8.86]], "Ta": [[9.835, 6.561, 1.184], [6.718, 0.183, 5.797], [4.119, 0.511, 0.052]], "Y": [[0.017, 10.232, 0.714], [2.985, 9.557, 3.101], [9.481, 2.722, 5.65], [8.758, 3.819, 9.655], [5.78, 2.101, 2.848], [10.042, 9.701, 7.501], [10.215, 6.081, 7.535], [7.249, 8.651, 2.856], [1.687, 2.878, 8.306]]}}, "run_times": ["a learned potential's quench at 7 K/ps in LAMMPS, 4 melts to a run, 4 runs (399 to 402 atoms): 3,820 to 4,298 s each on 4 vCPUs (AMD EPYC).", "a learned potential's quench of 6 small cells in LAMMPS (79 atoms): 237 s on 4 vCPUs (AMD EPYC).", "r²SCAN relaxation, 6 runs (79 to 81 atoms): 22 to 61 s each on 16 vCPUs (AMD EPYC, Intel Xeon).", "r²SCAN single point, 6 runs (79 to 81 atoms): 6 to 11 s each on 16 vCPUs (AMD EPYC, Intel Xeon).", "HSE06 single point, 6 runs (79 to 81 atoms): 13 to 23 s each on 16 vCPUs (AMD EPYC, Intel Xeon)."]}